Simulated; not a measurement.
{"property": "segregation of a dopant, solute or vacancy to a planar fault", "host": "SiC", "host_structure": "4H", "fault": "double Shockley stacking fault (6,2) on (0 0 0 1)", "guest": "N on a site of C, at a charge of +1", "series": ["Guests on sites of C at the double Shockley stacking fault (6,2) on (0 0 0 1) in 4H-SiC"], "definition": "A segregation energy is that of the cell with the guest at a site, less that with it at the reference, 13.5 Å from the fault's middle. A negative one means that the fault binds the guest. The fault's numbers are Zhdanov's, counted towards the Si face. The cell has a uniform background of opposite charge, and no free carriers. The record is for this charge alone, which needn't be the stable one. The fault is polar: in r²SCAN an electron's potential energy steps by −0.258 eV across it, as the height rises towards the cation face. So a positive guest lies 0.258 eV higher anywhere above the fault, until free carriers screen the step. Its energies are shifted to count from the crystal on the other side, with the repeated cell's own field taken out. Every method takes r²SCAN's step, so they agree more than they otherwise would. The perfect crystal has two unlike sites, and the reference is the lower, which is hexagonal. Far from the fault the cubic one lies 0.057 eV higher in r²SCAN, and that much of such a site's energy isn't the fault's doing.", "method": "r²SCAN in VASP 6.6.1, with plane waves and PAW, in a fixed periodic cell of 288 sites, in which the faults lie 30 Å apart and the guest 10.7 Å from its images. The learned potential PET-MAD, which knows no charge, relaxed 24 starts, with the guest or its neighbours pushed off each site. r²SCAN relaxed every atom, from each ideal site, shaken and without symmetry. It took the PAW files C, Si and N, and our own optimiser moved the atoms. Any Bader charges are critic2's, on VASP's grid, and any moments are within the PAW spheres. The plane waves had a cutoff of 500 eV, with Gaussian smearing of 0.01 eV, and energies are taken to zero width. The k-mesh was 2×2×1, shifted off Γ. Each final structure was run with and without spin, unless it had closed shells and a gap of over 0.4 eV, and the lower state kept. HSE06 and PBEsol repeated the main sites as single points on r²SCAN's structures, at 500 and 500 eV. The structures were scaled by 1.001 for PBEsol, which brings the pure host to that functional's own volume. HSE06 began from r²SCAN's spin, at the one k-point (¼, ¼, ¼) and with a coarser grid for the orbitals, and its energies add r²SCAN's change from those to its own mesh and grid. There is no spin–orbit coupling, and no vibration or temperature. Neighbours are listed out to 2.30 Å, or to 1.22 times the nearest one's distance if that is more. The clean fault's and the perfect crystal's values are from smaller cells, with their own meshes and cutoffs. VASP's warning BRMIX is harmless where it comes from starting a charged cell with neutral atoms' densities.", "known_errors": "No segregation energy has been checked against a measurement. Wider or longer cells moved ten guests' energies by 0.003 eV (3%) on average, and at most by 0.019. A search with about three times the starts, and harder shakes, changed one of 32 cases drawn at random by over 0.01 eV: an interstitial H, by 0.08. None of those guests had a lone pair. Any checks and tests that are quoted were made in another program, our DFT code, on like cells. On 33 cases in semiconductors, the two programs' segregation energies differed on average by 0.005 eV (2%) in r²SCAN and 0.004 (2%) in HSE06, and at most by 0.04 of 1.5 eV.", "segregation_energy_on_the_site_nearest_the_fault's_middle_eV": {"r2SCAN": 0.157, "HSE06": 0.157, "PBEsol": 0.153}, "agreement": "The methods agree on the sign. They span 0.004, or 3% of their mean size.", "lowest_site_near_the_fault": {"height_ang": -4.09, "segregation_energy_eV": {"r2SCAN": 0.039, "HSE06": 0.034, "PBEsol": 0.039}}, "sites": [{"height_ang": 0.94, "segregation_energy_eV": {"r2SCAN": 0.157, "HSE06": 0.157, "PBEsol": 0.153}, "r2SCAN": {"without_the_guest": {"stacking": "cubic", "neighbours_ang": "3 Si at 1.883, 1 Si at 1.888"}, "neighbours_ang": "3 Si at 1.907, 1 Si at 1.917", "move_off_the_site_ang": 0.0, "bader_charge_e": -2.3, "gap_on_a_mesh_that_misses_the_band_edges_eV": 1.84}}, {"height_ang": -1.57, "segregation_energy_eV": {"r2SCAN": 0.094, "HSE06": 0.092, "PBEsol": 0.092}, "r2SCAN": {"without_the_guest": {"stacking": "cubic", "neighbours_ang": "3 Si at 1.883, 1 Si at 1.888"}, "neighbours_ang": "3 Si at 1.907, 1 Si at 1.917", "move_off_the_site_ang": 0.0, "bader_charge_e": -2.3, "gap_on_a_mesh_that_misses_the_band_edges_eV": 1.91}}, {"height_ang": 3.46, "segregation_energy_eV": {"r2SCAN": 0.222}, "r2SCAN": {"without_the_guest": {"stacking": "cubic", "neighbours_ang": "3 Si at 1.883, 1 Si at 1.888"}, "neighbours_ang": "3 Si at 1.907, 1 Si at 1.917", "move_off_the_site_ang": 0.0, "bader_charge_e": -2.3, "gap_on_a_mesh_that_misses_the_band_edges_eV": 1.85}}, {"height_ang": -4.09, "segregation_energy_eV": {"r2SCAN": 0.039, "HSE06": 0.034, "PBEsol": 0.039}, "r2SCAN": {"without_the_guest": {"stacking": "cubic", "neighbours_ang": "4 Si at 1.884"}, "neighbours_ang": "3 Si at 1.908, 1 Si at 1.917", "move_off_the_site_ang": 0.0, "bader_charge_e": -2.3, "gap_on_a_mesh_that_misses_the_band_edges_eV": 2.02}}, {"height_ang": 13.53, "role": "the reference", "stands_at_eV": 0.258, "r2SCAN": {"without_the_guest": {"stacking": "hexagonal", "neighbours_ang": "3 Si at 1.882, 1 Si at 1.892"}, "neighbours_ang": "3 Si at 1.908, 1 Si at 1.917", "move_off_the_site_ang": 0.0, "bader_charge_e": -2.3, "gap_on_a_mesh_that_misses_the_band_edges_eV": 2.33}}, {"height_ang": -14.16, "segregation_energy_eV": {"r2SCAN": 0.057}, "r2SCAN": {"without_the_guest": {"stacking": "cubic", "neighbours_ang": "4 Si at 1.885"}, "neighbours_ang": "3 Si at 1.909, 1 Si at 1.914", "move_off_the_site_ang": 0.0, "bader_charge_e": -2.3, "gap_on_a_mesh_that_misses_the_band_edges_eV": 2.39}}], "clean_fault_r2SCAN": {"energy_mJ_per_m2": -1.0, "expansion_along_the_normal_ang": -0.014, "volume_for_each_site_ang3": 10.31}, "perfect_crystal_r2SCAN": {"space_group": "P6_3mc (186)", "unstrained_cell_to_which_the_indices_refer": {"a_ang": 3.076, "b_ang": 3.076, "c_ang": 10.071, "alpha": 90.0, "beta": 90.0, "gamma": 120.0}, "bulk_modulus_at_fixed_shape_and_sites_GPa": 228, "unstrained_gap_on_its_own_denser_mesh_eV": 2.61}, "structures_r2SCAN": {"about": "The atoms are those nearest the guest, in Å from it, with z along the fault's normal.", "cell_ang": [[9.228, -5.328, 0.0], [0.0, 10.655, 0.0], [-1.538, 0.888, 30.199]], "at_a_height_of_0.94_ang": ["N 0.000 0.000 0.000", "Si 1.557 0.899 0.635", "Si 0.000 -1.798 0.635", "Si -1.557 0.899 0.635", "Si 0.000 0.000 -1.917", "C 1.525 0.881 2.497", "C -0.001 -1.761 2.498", "C -1.526 0.881 2.498", "C -3.057 -0.004 -0.004", "C -1.526 2.650 -0.004", "C 1.526 2.650 -0.004", "C 3.058 -0.004 -0.004", "C -1.532 -2.647 -0.004", "C 1.532 -2.647 -0.004", "C 1.531 -0.884 -2.496", "C -1.532 -0.885 -2.496", "C 0.000 1.768 -2.497"], "at_the_reference": ["N 0.000 0.000 0.000", "Si -1.558 0.899 0.634", "Si 0.000 -1.799 0.634", "Si 1.558 0.899 0.634", "Si -0.001 0.000 -1.917", "C -1.524 0.880 2.497", "C 1.526 0.880 2.497", "C 0.001 -1.761 2.497", "C 1.525 2.651 0.000", "C 3.058 -0.005 0.000", "C -1.534 -2.646 0.000", "C -3.058 -0.006 0.000", "C -1.524 2.651 -0.001", "C 1.534 -2.646 0.000", "C -0.001 -1.769 -2.501", "C 1.531 0.885 -2.501", "C -1.533 0.885 -2.501"]}, "run_times": ["r²SCAN relaxation of the perfect crystal, in VASP (8 atoms): 614 s on 16 vCPUs (AMD EPYC).", "r²SCAN relaxation of a fault, with single points of it and of the perfect crystal, in VASP, 2 runs (24 to 40 atoms): 540 to 1,242 s each on 32 vCPUs (AMD EPYC).", "a search of a guest's sites and forms on the learned potential PET-MAD (288 atoms): 182 s on 16 vCPUs (AMD EPYC).", "r²SCAN runs of the wide cell without a guest, in VASP, 2 runs (288 atoms): 896 to 5,371 s each on 32 vCPUs (AMD EPYC, Intel Xeon).", "r²SCAN relaxation and single point of a guest at one site, in VASP, 6 runs (288 atoms): 3,072 to 5,527 s each on 32 vCPUs (AMD EPYC, Intel Xeon).", "HSE06 single points on r²SCAN's structures, in VASP, 4 runs (288 atoms): 2,342 to 3,116 s each on 32 vCPUs (AMD EPYC).", "PBEsol search for the perfect crystal's volume, in VASP (8 atoms): 41 s on 16 vCPUs (AMD EPYC).", "PBEsol single points on r²SCAN's structures, in VASP, 4 runs (288 atoms): 310 to 571 s each on 32 vCPUs (AMD EPYC, Intel Xeon)."]}